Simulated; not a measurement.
{"material": "R-3m Ge₄As₂Te₇(0001) on Fm-3m PbS(111)", "family": "junctions of semiconductors and insulators", "design": {"substrate": "PbS", "film": "Ge4As2Te7", "fit": 1}, "method": "One abrupt interface between two stoichiometric slabs in vacuum, at 0 K, with the film strained to the substrate. Indices are on the axes of each space group's standard setting. Each crystal was relaxed beforehand in r²SCAN+rVV10 in VASP. The learned potential PET-MAD ranked its faces and endings, and with D3 chose the arrangement, and but for magnetic metals and some other magnets set the film's thinning and inner displacements and each slab's far face, which DFT holds as they are. r²SCAN+rVV10 in our DFT code (PAW, 480 eV, dipole correction) relaxed up to 6 Å on each side of the interface, and the same atoms of each slab alone, for up to three pairs of endings. The values are those of the pair with the highest work of separation less the cost of its two cuts, which is the potential's. Band edges are those of the unstrained bulk crystals in HSE06, plus any spin–orbit shift, lined up by the atoms' potentials in each slab's middle, and followed to the interface along any field there. The spin–orbit shifts of PbS and Ge₄As₂Te₇ are HSE06's own, on that build. They're how far the whole zone's edges move, against the mean potential, when the coupling is turned on. A bare slab's levels follow its field only until a band edge reaches the Fermi level, but the dipole follows it all the way, as the joined cell's levels do.", "check_against_measurements": {"summary": "The valence offsets were compared with published measurements on 103 pairs, whatever face was measured, and the conduction offsets on 40, many of them derived from measured gaps. They were 0.91 and 0.93 eV off (root mean square). Half of the valence offsets were within 0.38 eV, but 19 missed by over 1 eV, and the worst by 3.9 eV. Sorted afterwards, those with a face that is said to be made neutral by a partly filled plane, or with a warning of a field, did no better than predicting no change, and those with a gap of over 6 eV were about 1.2 eV off. The work and the dipole are unchecked. About a fifth of the library was added after this comparison: most of its magnets, ordered alloys and semimetals, every crystal of over 24 atoms, and those with Pr, Nd or a noble gas.", "properties": {"valence offset": {"bar": "missed, with a mean error in a change of 0.92 eV, against a bar of 0.35 and 1.76 for predicting no change", "least_change_taken_as_resolved": "0.95 eV"}, "conduction offset": {"bar": "missed, with a mean error in a change of 0.70 eV, against a bar of 0.35 and 1.42 for predicting no change", "least_change_taken_as_resolved": "0.95 eV"}}}, "known_limit": "Our DFT code often warns that a k-mesh, which is shifted off Γ, lacks the crystal's symmetry. For 107 bulk crystals with that warning, the HSE06 gaps were within 0.1 eV of VASP's. Its effect on the slabs is untested.", "warnings": ["Nothing tests how far the two crystals would react in time, or whether this interface could be grown. Other faces, endings or oxygen contents can give very different values."], "caution": "Some of these results are doubtful; see the notes after them.", "substrate": {"formula": "PbS", "space_group": "Fm-3m", "lattice_lengths_A": [5.944, 5.944, 5.944], "face": "(111)", "cells_in_the_ending": 2, "outer_planes_before_relaxing": "Pb, S₂ at 1.7 Å", "on_the_relaxed_bare_face": "each element's outermost atom lies at a depth of 0.0 Å for Pb and 1.3 Å for S", "hse06_gap_eV": 0.3, "r2scan_rvv10_gap_without_spin_orbit_coupling_eV": 0.59, "spin_orbit_coupling_included": true, "bare_ionisation_energy_eV": 4.01, "bare_electron_affinity_eV": 3.71}, "film": {"formula": "Ge4As2Te7", "space_group": "R-3m", "lattice_lengths_A": [4.142, 4.142, 70.963], "face": "(0001)", "cells_in_the_ending": 1, "outer_planes_before_relaxing": "Te, As at 1.5 Å", "on_the_relaxed_bare_face": "each element's outermost atom lies at a depth of 0.0 Å for Te, 1.5 Å for As and 5.0 Å for Ge", "note": "The lattice lengths are the unstrained crystal's, and the bare levels the strained film's.", "hse06_gap_eV": 0.12, "r2scan_rvv10_gap_without_spin_orbit_coupling_eV": 0.11, "spin_orbit_coupling_included": true, "bare_ionisation_energy_eV": null, "bare_electron_affinity_eV": null}, "fit": "2 cells of Ge₄As₂Te₇(0001) on 2 of PbS(111), with [1-210] along [10-1], in 30.6 Å² and 54 atoms; the film is strained by +1.5% and +1.5% in the plane and −1.1% along its normal", "values": {"valence_offset_eV": -0.19, "conduction_offset_eV": -0.37, "work_of_separation_J_per_m2": 0.34, "shortest_distance_across_A": 3.43, "interface_dipole_eV": 0.39, "alignment": "a broken gap (type III), with the lower conduction edge in Ge₄As₂Te₇ and the higher valence edge in PbS"}, "standard_errors": {"valence_offset_eV": 0.2, "conduction_offset_eV": 0.2, "interface_dipole_eV": 0.2}, "definitions": {"valence_offset_eV": "The film's valence edge less the substrate's.", "conduction_offset_eV": "The film's conduction edge less the substrate's.", "work_of_separation_J_per_m2": "The energy to part the interface into two relaxed slabs, with the film still strained.", "shortest_distance_across_A": "The shortest distance between an atom of the substrate and one of the film.", "interface_dipole_eV": "How far joining raises the film's levels against the substrate's, from where a common vacuum level puts them.", "standard_errors": "Rough allowances for tied endings, a field in a slab, charge in r²SCAN's bands or a semimetal's gap on the k-mesh. They aren't statistical, and leave out the method's own error."}, "search": ["the learned potential PET-MAD, with D3's dispersion, relaxed 32 placings, and has a work of separation of 0.39 J/m² for this one", "PbS(111) is made neutral by a partly filled outer plane, and ends, before relaxing and in 2 cells of its face, in Pb, S₂ at 1.7 Å", "Ge₄As₂Te₇ ends, before relaxing and in one cell of its face, in Te, As at 1.5 Å"], "other_endings": [], "bonding": "shortest distance across 3.43 Å (Te–Pb, the film's atom first); contacts within 1.17 times their covalent radii and 0.7 Å of both atoms' shortest: none", "structure": {"cell_A": [[4.203, 0.0, 0.0], [0.0, 7.28, 0.0], [0.0, 0.0, 60.48]], "symbols": "Pb S S Pb Pb S S Pb Pb S S Pb Pb S S Pb Pb S S Pb Pb S S Pb Pb S S Pb Te As Te Ge Te Ge Te Ge Te Ge Te As Te Te As Te Ge Te Ge Te Ge Te Ge Te As Te", "substrate_atoms": 28, "positions_from_the_learned_potential_A": [[2.11, 6.24, 7.08], [0.0, 5.03, 8.39], [2.1, 1.09, 8.6], [4.2, 0.05, 10.23], [2.11, 3.64, 10.24], [2.1, 5.99, 12.0], [0.0, 2.51, 11.91], [2.1, 1.21, 13.69], [0.0, 4.85, 13.69], [0.0, 0.0, 15.4], [2.1, 3.64, 15.4], [0.0, 2.43, 17.12], [2.1, 6.07, 17.12], [2.1, 1.21, 18.83], [0.0, 4.85, 18.83], [2.1, 3.64, 20.55], [0.0, 0.0, 20.55], [0.0, 2.43, 22.27], [2.1, 6.07, 22.27], [0.0, 4.85, 23.98], [2.1, 1.21, 23.98], [2.1, 3.71, 25.62], [0.01, 7.21, 25.69], [2.09, 6.09, 27.44], [4.2, 2.37, 27.44], [0.01, 4.75, 29.16], [2.09, 1.28, 29.03], [2.08, 3.51, 30.51], [2.04, 6.05, 53.4], [1.82, 3.73, 51.89], [4.15, 4.83, 50.04], [1.88, 6.1, 48.41], [2.08, 3.6, 46.61], [4.0, 4.88, 44.93], [2.1, 6.03, 43.17], [1.9, 3.65, 41.44], [4.19, 4.82, 39.73], [3.99, 2.44, 37.96], [2.07, 3.62, 36.28], [3.98, 4.86, 34.45], [4.15, 2.36, 32.98], [4.14, 2.41, 53.4], [3.93, 0.09, 51.89], [2.05, 1.19, 50.04], [3.98, 2.46, 48.41], [4.19, 7.24, 46.61], [1.89, 1.24, 44.93], [0.0, 2.39, 43.17], [4.0, 0.01, 41.44], [2.09, 1.18, 39.73], [1.89, 6.08, 37.96], [4.16, 7.24, 36.27], [1.87, 1.17, 34.5], [2.07, 6.09, 32.95]], "relaxed_positions_A": [[2.11, 6.24, 7.08], [0.0, 5.03, 8.39], [2.1, 1.09, 8.6], [4.2, 0.05, 10.23], [2.11, 3.64, 10.24], [2.1, 5.99, 12.0], [0.0, 2.51, 11.91], [2.1, 1.21, 13.69], [0.0, 4.85, 13.69], [0.0, 0.0, 15.4], [2.1, 3.64, 15.4], [0.0, 2.43, 17.12], [2.1, 6.07, 17.12], [2.1, 1.21, 18.83], [0.0, 4.85, 18.83], [2.1, 3.64, 20.55], [0.0, 0.0, 20.55], [0.0, 2.43, 22.27], [2.1, 6.07, 22.27], [0.0, 4.85, 23.98], [2.1, 1.21, 23.98], [2.1, 3.7, 25.66], [0.01, 7.22, 25.73], [2.09, 6.07, 27.39], [4.2, 2.35, 27.43], [0.02, 4.77, 29.18], [2.1, 1.27, 29.07], [2.09, 3.51, 30.46], [2.03, 6.07, 53.4], [1.81, 3.74, 51.89], [4.14, 4.85, 50.04], [1.87, 6.12, 48.41], [2.07, 3.62, 46.61], [3.99, 4.89, 44.93], [2.09, 6.04, 43.17], [1.89, 3.67, 41.44], [4.18, 4.83, 39.73], [3.98, 2.45, 37.96], [2.08, 3.65, 36.28], [3.91, 4.86, 34.44], [4.14, 2.35, 32.95], [4.13, 2.43, 53.4], [3.92, 0.1, 51.89], [2.04, 1.21, 50.04], [3.97, 2.48, 48.41], [4.18, 7.26, 46.61], [1.88, 1.25, 44.93], [-0.01, 2.4, 43.17], [3.99, 0.03, 41.44], [2.08, 1.19, 39.73], [1.88, 6.09, 37.96], [4.16, 7.25, 36.27], [1.85, 1.14, 34.46], [2.07, 6.1, 32.9]], "largest_force_eV_per_A": 0.011}, "notes_on_the_results": {"warnings": ["PbS's bare levels, and so the dipole, are those of its partly filled plane, and may be far from a real surface's. So may the line-up, where the crystals hardly bond.", "Spin–orbit coupling may close or invert PbS's gap, so its edges may be out by a few tenths of an eV.", "Spin–orbit coupling may close or invert Ge₄As₂Te₇'s gap, so its edges may be out by a few tenths of an eV.", "In r²SCAN's narrower gaps the two crystals' bands overlap, so charge that passes between them may make the offsets too small.", "The comparison with measurements had no search of the whole zone, and took every spin–orbit shift from r²SCAN, so it doesn't test how the edges of PbS and Ge₄As₂Te₇ are found here."], "why_null": "Values of bare_ionisation_energy_eV and bare_electron_affinity_eV that aren't known to be sound are left out."}, "run_times": ["structure search with the learned potential PET-MAD and D3 (54 atoms): 125 s on 16 vCPUs (Intel Xeon).", "r²SCAN+rVV10 potentials and edges of a bulk crystal in our DFT code, 2 runs (2 to 13 atoms): 5 to 8 s each on 16 vCPUs (AMD EPYC).", "HSE06 band edges of a bulk crystal in our DFT code, 2 runs (2 to 13 atoms): 8 to 43 s each on 16 vCPUs (AMD EPYC).", "r²SCAN+rVV10 relaxation of a slab in our DFT code, 3 runs (26 to 54 atoms): 20 to 83 s each on 16 vCPUs (AMD EPYC).", "r²SCAN+rVV10 single point of a slab in our DFT code, 3 runs (26 to 54 atoms): 14 to 78 s each on 16 vCPUs (AMD EPYC).", "HSE06 band edges of PbS, at listed points and over the zone, in our DFT code (2 atoms): 9 s on 16 vCPUs (AMD EPYC).", "HSE06 band edges of PbS over the zone, without and with spin–orbit coupling, each started from r²SCAN, in our DFT code (2 atoms): 54 s on 16 vCPUs (Intel Xeon).", "HSE06 band edges of Ge₄As₂Te₇, at listed points and over the zone, in our DFT code (13 atoms): 103 s on 16 vCPUs (AMD EPYC).", "HSE06 band edges of Ge₄As₂Te₇ over the zone, without and with spin–orbit coupling, each started from r²SCAN, in our DFT code (13 atoms): 436 s on 16 vCPUs (Intel Xeon)."]}